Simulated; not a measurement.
{"title": "F dissolved in Ta₄N₅, between its sites and at its vacancies", "series": ["F in conducting nitrides, at vacancies", "F in conducting nitrides, between the sites", "Light impurities in Ta₄N₅, at N vacancies", "Light impurities in Ta₄N₅, at Ta vacancies", "Light impurities in Ta₄N₅, between the sites"], "method": "Plane-wave PAW DFT in VASP 6.6.1, in a neutral periodic cell of the ideal crystal, of fixed size, with no spin–orbit coupling. The supercells have no spin, though PBEsol tested the guest's main structures for a moment. The learned potentials PET-MAD-S 1.6 and PET-OMat-S 1.0 proposed structures and shaped the optimiser's steps, and give none of the values. r²SCAN relaxed them with quicker settings: a coarse 2×2×2 k-mesh, a smearing of 0.2 eV, a cutoff of 400 eV, and softer PAW datasets, some with fewer semicore shells. Those also gave the guest's force constants, by central differences with the host held still. Its final energies are single points at 500 eV, with the recommended or harder datasets, on a 5×5×5 mesh in the coarse mesh's density (Harris's energy), extrapolated from a smearing of 0.1 eV to none. For those each structure was given any symmetry that it had within 0.1 Å, and stretched to those datasets' lattice, which was relaxed at 800 eV. r²SCAN+rVV10, PBEsol and RPBE gave single points at those structures on the coarse mesh, stretched to each one's own lattice (for r²SCAN+rVV10 only to first order, by the pressure), and take r²SCAN's correction for the mesh and its force constants. Each relaxed its own gases and elements.", "search": "Each potential relaxed the guest from starts all over the crystal and within 2.8 Å of each vacancy, and shook the lowest forms. Forms with a neighbour of another element in the vacancy, and the guest at that neighbour's site, were also sought. r²SCAN screened the unlike low ones by single points, and relaxed the likeliest. A lower form can be missed, and the guest meets no other defect or guest. Twenty random cases were searched again, harder and from another seed but with the same potentials. They gave no lower interstitial, and one trap that was 0.04 eV lower. ", "definitions": "A solution energy is that of putting one guest atom in the crystal, in the lowest form found, and is positive where that costs energy. It's static unless it has the zero-point energies, of the guest and the gas alone. At a vacancy the guest may take the empty site or lie beside it, and the removed atom joins its own pure element (N₂ gas; body-centred cubic Ta), so those energies are lower in a crystal that is poor in that element, and the sites are not for one equilibrium. A binding energy is that gained when an interstitial guest meets a vacancy that is already there. A solubility is the guests per host atom in equilibrium with 1 bar of each named gas, for an ideal gas and guests that don't meet. Above about −2 it only says how far the guest's activity must fall for the solution to be dilute, and any compound that the guest forms with the host would cap it. Values at a temperature count the guest's own harmonic vibrations and its equivalent places, but not the host's vibrations, expansion, melting or changes of phase, which can be worth a decade or two. A relaxation volume is the defect's swelling of the crystal at a fixed shape: the rise in the cell's pressure times its volume, over the bulk modulus for an even scaling of the perfect crystal. A free crystal's can differ much where the crystal is anisotropic or its atoms shift under pressure, and a small one even in sign. The strain energy is roughly what the even swelling would release, and hasn't been taken off.", "known_errors": "We found no sound measurement for this sort of guest and host, so these values are unchecked. In tests, a still finer mesh moved solution and binding energies by up to 0.07 eV (6%) in eight cases, harder datasets at 600 eV by up to 0.04 eV (1%) in six, and a self-consistent density moved five solution energies by up to 0.03 eV (1%). Seventeen metals' vacancies were within 3% of a second program's. The fine mesh's own correction can be 0.6 eV (20 to 60%), so the other methods, which borrow it, aren't wholly independent. The cell's size wasn't tested. Relaxation volumes come from the coarse mesh, and were up to 12% off for five interstitials, and probably about 20% for copper's vacancy, though one doubtful test gave 50%.", "host": {"name": "Ta₄N₅", "structure": "rock salt with ordered vacancies on a fifth of the metal sites", "space_group": "I4/m (87)", "r²SCAN lattice constants, Å": [6.871, 6.871, 4.273], "r²SCAN bulk modulus, under a uniform stretch with no relaxation, GPa": 336, "supercell": "135 sites, about 13 Å or more from their images", "formation energy, eV per atom": {"r²SCAN": -1.24, "r²SCAN+rVV10": -1.31, "PBEsol": -1.26, "RPBE": -0.89}, "r²SCAN mean Bader charges, e": {"Ta": 2.13, "N": -1.7}}, "forms": {"as an interstitial": {"solution energy, eV": {"from F₂ gas": {"static": {"r²SCAN": -0.02, "r²SCAN+rVV10": -0.13, "PBEsol": 0.58, "RPBE": 0.78}, "with zero-point energies": {"r²SCAN": 0.03, "r²SCAN+rVV10": -0.09, "PBEsol": 0.62, "RPBE": 0.83}}, "from HF, leaving H₂": {"static": {"r²SCAN": 2.81, "r²SCAN+rVV10": 2.69, "PBEsol": 3.38, "RPBE": 3.48}, "with zero-point energies": {"r²SCAN": 2.77, "r²SCAN+rVV10": 2.65, "PBEsol": 3.34, "RPBE": 3.44}}}, "agreement": "r²SCAN, r²SCAN+rVV10, PBEsol and RPBE put the static solution energy from F₂ gas from -0.13 to 0.78 eV, and differ on its sign.", "log₁₀ of the solubility in this form": {"under F₂": {"100 °C": {"r²SCAN": -4.7, "r²SCAN+rVV10": -3.2, "PBEsol": -12.8, "RPBE": -15.6}, "400 °C": {"r²SCAN": -4.6, "r²SCAN+rVV10": -3.8, "PBEsol": -9.1, "RPBE": -10.6}, "800 °C": {"r²SCAN": -4.5, "r²SCAN+rVV10": -4.0, "PBEsol": -7.3, "RPBE": -8.3}}, "under HF and H₂": {"100 °C": {"r²SCAN": -42.1, "r²SCAN+rVV10": -40.6, "PBEsol": -49.9, "RPBE": -51.3}, "400 °C": {"r²SCAN": -25.5, "r²SCAN+rVV10": -24.7, "PBEsol": -29.8, "RPBE": -30.6}, "800 °C": {"r²SCAN": -17.7, "r²SCAN+rVV10": -17.2, "PBEsol": -20.4, "RPBE": -20.9}}}, "r²SCAN's lowest form": {"form": "The guest lies 1.64 Å from the nearest site, which is one of N.", "guest's nearest atoms' distances, Å": {"N": [2.16, 2.2, 2.23, 2.69, 2.71, 2.75], "Ta": [2.19, 2.2, 2.73]}, "guest's Bader charge, e": -0.74, "guest's Bader volume, Å³": 8.9, "quanta of the guest's vibrations, meV": [35, 51, 61], "relaxation volume, Å³": 6.1, "strain energy of the fixed cell, eV": 0.03, "atoms around the guest (x y z from it, Å)": "N 0.61 0.30 -2.05; Ta -1.33 0.93 -1.47; Ta -0.15 -1.59 -1.50; N -1.86 0.97 0.64; N -0.19 -2.13 0.62; N 1.12 2.38 0.55; N 2.62 -0.43 0.55; Ta -2.29 -1.34 0.65; N 0.46 0.22 2.71; N -2.25 -1.04 -1.49; Ta 2.46 -0.50 -1.66; Ta 1.26 2.19 -1.67; Ta -1.02 2.98 0.62; Ta -0.24 -1.73 2.71; Ta -1.49 0.95 2.72; Ta 1.98 -2.51 0.62; N -0.78 3.01 -1.55; N 1.80 -2.58 -1.53"}}, "at the N vacancy": {"site": "N has 2 kinds of site, and its lowest vacancy found is on the Wyckoff site 8h alone, and on the site 2b with the guest, so the binding energy includes that move.", "lone vacancy's formation energy, eV": {"r²SCAN": 2.77, "r²SCAN+rVV10": 2.97, "PBEsol": 2.93, "RPBE": 2.14}, "solution energy, with the making of the vacancy, eV": {"from F₂ gas": {"static": {"r²SCAN": -0.33, "r²SCAN+rVV10": -0.16, "PBEsol": 0.24, "RPBE": -0.28}, "with zero-point energies": {"r²SCAN": -0.32, "r²SCAN+rVV10": -0.15, "PBEsol": 0.25, "RPBE": -0.26}}, "from HF, leaving H₂": {"static": {"r²SCAN": 2.49, "r²SCAN+rVV10": 2.66, "PBEsol": 3.04, "RPBE": 2.42}, "with zero-point energies": {"r²SCAN": 2.42, "r²SCAN+rVV10": 2.59, "PBEsol": 2.96, "RPBE": 2.35}}}, "binding energy, eV": {"static": {"r²SCAN": 3.09, "r²SCAN+rVV10": 3.0, "PBEsol": 3.27, "RPBE": 3.2}, "with zero-point energies": {"r²SCAN": 3.12, "r²SCAN+rVV10": 3.03, "PBEsol": 3.3, "RPBE": 3.23}}, "agreement": "r²SCAN, r²SCAN+rVV10, PBEsol and RPBE put the static binding energy from 3.00 to 3.27 eV, a spread of 9% of r²SCAN's value.", "log₁₀ of the vacancies per host atom that would trap half of the guests": {"100 °C": {"r²SCAN": -41.6, "r²SCAN+rVV10": -40.5, "PBEsol": -44.1, "RPBE": -43.1}, "400 °C": {"r²SCAN": -23.0, "r²SCAN+rVV10": -22.3, "PBEsol": -24.4, "RPBE": -23.8}, "800 °C": {"r²SCAN": -14.4, "r²SCAN+rVV10": -14.0, "PBEsol": -15.2, "RPBE": -14.9}}, "in r²SCAN": {"form": "The guest is on a site of N, 0.0 Å from its centre.", "guest's nearest atoms' distances, Å": {"Ta": [2.41, 2.41, 2.41, 2.41], "N": [2.99, 2.99, 2.99, 2.99, 3.04, 3.04, 3.04, 3.04, 3.04, 3.04, 3.04, 3.04]}, "guest's Bader charge, e": -0.83, "guest's Bader volume, Å³": 12.0, "quanta of the guest's vibrations, meV": [27, 28, 28], "relaxation volume, Å³": 6.9, "strain energy of the fixed cell, eV": 0.03, "atoms around the guest (x y z from it, Å)": "Ta 2.24 -0.88 0.00; Ta 0.88 2.24 0.00; Ta -0.88 -2.24 0.00; Ta -2.24 0.88 0.00; N 1.24 -2.72 0.00; N -1.24 2.72 0.00; N 2.72 1.24 0.00; N -2.72 -1.24 0.00; N -2.11 0.62 -2.10; N -0.62 -2.11 -2.10; N 0.62 2.11 -2.10; N 2.11 -0.62 -2.10; N -2.11 0.62 2.10; N -0.62 -2.11 2.10; N 0.62 2.11 2.10; N 2.11 -0.62 2.10"}}, "at the Ta vacancy": {"lone vacancy's formation energy, eV": {"r²SCAN": 1.9, "r²SCAN+rVV10": 2.14, "PBEsol": 3.01, "RPBE": 1.86}, "solution energy, with the making of the vacancy, eV": {"from F₂ gas": {"static": {"r²SCAN": 0.89, "r²SCAN+rVV10": 1.04, "PBEsol": 2.46, "RPBE": 1.55}, "with zero-point energies": {"r²SCAN": 0.94, "r²SCAN+rVV10": 1.08, "PBEsol": 2.5, "RPBE": 1.59}}, "from HF, leaving H₂": {"static": {"r²SCAN": 3.72, "r²SCAN+rVV10": 3.86, "PBEsol": 5.26, "RPBE": 4.24}, "with zero-point energies": {"r²SCAN": 3.68, "r²SCAN+rVV10": 3.82, "PBEsol": 5.22, "RPBE": 4.21}}}, "binding energy, eV": {"static": {"r²SCAN": 0.99, "r²SCAN+rVV10": 0.98, "PBEsol": 1.13, "RPBE": 1.1}, "with zero-point energies": {"r²SCAN": 0.99, "r²SCAN+rVV10": 0.97, "PBEsol": 1.13, "RPBE": 1.09}}, "agreement": "r²SCAN, r²SCAN+rVV10, PBEsol and RPBE put the static binding energy from 0.98 to 1.13 eV, a spread of 15% of r²SCAN's value.", "log₁₀ of the vacancies per host atom that would trap half of the guests": {"100 °C": {"r²SCAN": -13.6, "r²SCAN+rVV10": -13.4, "PBEsol": -15.6, "RPBE": -15.1}, "400 °C": {"r²SCAN": -7.7, "r²SCAN+rVV10": -7.6, "PBEsol": -8.8, "RPBE": -8.5}, "800 °C": {"r²SCAN": -4.9, "r²SCAN+rVV10": -4.9, "PBEsol": -5.6, "RPBE": -5.4}}, "in r²SCAN": {"form": "The guest lies 0.77 Å from the nearest site, which is one of Ta. Site with no atom of its own within 0.7 Å: Ta (0.8 Å from the guest).", "guest's nearest atoms' distances, Å": {"Ta": [2.09, 2.11], "N": [2.17, 2.18, 2.23]}, "guest's Bader charge, e": -0.7, "guest's Bader volume, Å³": 9.4, "quanta of the guest's vibrations, meV": [34, 59, 65], "relaxation volume, Å³": 5.5, "strain energy of the fixed cell, eV": 0.02, "atoms around the guest (x y z from it, Å)": "Ta -0.64 1.91 0.56; Ta -1.60 -0.14 -1.37; N -2.08 0.23 0.58; N 0.33 -0.91 -1.96; N 1.27 1.71 0.66; N 2.33 -1.37 0.47; N -1.10 2.01 -1.54; N -0.35 -2.72 0.47; N 0.30 -0.74 2.68; Ta 2.95 0.62 0.50; Ta -1.73 -0.10 2.59; Ta 2.42 -1.31 -1.57; Ta -0.44 -2.79 -1.55; N -1.14 2.05 2.58"}}}, "run_times": ["a perfect crystal, relaxed in r²SCAN in VASP, 3 runs (1 to 9 atoms): 60 to 4,619 s each on 32 vCPUs (AMD EPYC).", "a perfect crystal, relaxed in PBEsol in VASP, 2 runs (1 to 9 atoms): 65 to 3,890 s each on 32 vCPUs (AMD EPYC, Intel Xeon).", "a perfect crystal, relaxed in RPBE in VASP, 2 runs (1 to 9 atoms): 53 to 4,510 s each on 32 vCPUs (AMD EPYC).", "a perfect crystal, relaxed in r²SCAN+rVV10 in VASP, 2 runs (1 to 9 atoms): 73 to 2,811 s each on 32 vCPUs (AMD EPYC).", "a reference gas, relaxed in r²SCAN in VASP, with its vibrations, 4 runs (2 atoms): 197 to 355 s each on 16 vCPUs (AMD EPYC, Intel Xeon).", "a reference gas, relaxed in PBEsol in VASP, with its vibrations, 4 runs (2 atoms): 131 to 195 s each on 16 vCPUs (AMD EPYC, Intel Xeon).", "a reference gas, relaxed in RPBE in VASP, with its vibrations, 4 runs (2 atoms): 90 to 185 s each on 16 vCPUs (AMD EPYC).", "a reference gas, relaxed in r²SCAN+rVV10 in VASP, with its vibrations, 4 runs (2 atoms): 550 to 1,448 s each on 16 vCPUs (AMD EPYC).", "single points in r²SCAN and r²SCAN+rVV10 in VASP, with Bader charges by critic2, and r²SCAN's levels on the fine mesh, 12 runs (134 to 136 atoms): 3,514 to 13,765 s each on 32 vCPUs (AMD EPYC, Intel Xeon).", "a PBEsol single point in VASP, on the coarse mesh, 12 runs (134 to 136 atoms): 791 to 1,446 s each on 16 vCPUs (AMD EPYC, Intel Xeon).", "a RPBE single point in VASP, on the coarse mesh, 12 runs (134 to 136 atoms): 1,030 to 2,941 s each on 16 vCPUs (AMD EPYC, Intel Xeon).", "a search for forms and paths with the learned potential PET-MAD-S 1.6, which only proposes structures (136 atoms): 3,694 s on 8 vCPUs (AMD EPYC).", "a search for forms and paths with the learned potential PET-OMat-S 1.0, which only proposes structures (136 atoms): 2,921 s on 8 vCPUs (AMD EPYC).", "the choice of the next runs, with any further paths from the learned potential PET-MAD-S 1.6, 11 runs: 2 to 953 s each on 4 vCPUs (AMD EPYC, Intel Xeon).", "a r²SCAN single point in VASP, to screen a proposed structure, 134 runs (134 to 136 atoms): 476 to 1,979 s each on 16 vCPUs (AMD EPYC, Intel Xeon).", "a r²SCAN relaxation in VASP, with the guest's force constants, 5 runs (135 to 136 atoms): 4,143 to 6,338 s each on 32 vCPUs (AMD EPYC, Intel Xeon).", "a r²SCAN search for a saddle in VASP, with the guest's force constants and a descent to its ends, 11 runs (136 atoms): 4,106 to 27,154 s each on 32 vCPUs (AMD EPYC, Intel Xeon).", "a r²SCAN search for a saddle in VASP, from an elastic band, with the guest's force constants and a descent to its ends (136 atoms): 34,008 s on 32 vCPUs (Intel Xeon).", "PBEsol single points in VASP, with and without spin, 4 runs (135 to 136 atoms): 2,368 to 3,073 s each on 16 vCPUs (AMD EPYC).", "a search for single sites' forms with the learned potential PET-MAD-S 1.6, which only proposes structures, 2 runs (134 atoms): 844 to 1,508 s each on 4 vCPUs (AMD EPYC).", "a search for single sites' forms with the learned potential PET-OMat-S 1.0, which only proposes structures, 2 runs (134 atoms): 623 to 986 s each on 4 vCPUs (AMD EPYC).", "a r²SCAN relaxation in VASP, 3 runs (134 atoms): 2,494 to 3,855 s each on 32 vCPUs (AMD EPYC, Intel Xeon).", "a search for the guest's forms at a vacancy with the learned potential PET-MAD-S 1.6, which only proposes structures, 4 runs (135 atoms): 364 to 593 s each on 8 vCPUs (AMD EPYC, Intel Xeon).", "a search for the guest's forms at a vacancy with the learned potential PET-OMat-S 1.0, which only proposes structures, 2 runs (135 atoms): 263 to 279 s each on 8 vCPUs (AMD EPYC, Intel Xeon)."]}